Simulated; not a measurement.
{"material": "Pnma Ni₂Si(001) on P2₁/m HfS₃(001)", "family": "metals on semiconductors and insulators", "design": {"substrate": "HfS3", "film": "Ni2Si", "fit": 1}, "method": "One abrupt interface between two stoichiometric slabs in vacuum, at 0 K, with the film strained to the substrate. Indices are on the axes of each space group's standard setting. Each crystal was relaxed beforehand in r²SCAN+rVV10 in VASP. The learned potential PET-MAD ranked its faces and endings, and with D3 chose the arrangement, and but for magnetic metals and some other magnets set the film's thinning and inner displacements and each slab's far face, which DFT holds as they are. r²SCAN+rVV10 in our DFT code (PAW, 480 eV, dipole correction) relaxed up to 6 Å on each side of the interface, and the same atoms of each slab alone, for up to three pairs of endings. The values are those of the pair with the highest work of separation less the cost of its two cuts, which is the potential's less what the bare slabs gain in DFT. Band edges are those of the unstrained bulk crystals in HSE06, plus any spin–orbit shift from r²SCAN in VASP, lined up by the atoms' potentials in each slab's middle, and followed to the interface along any field there.", "check_against_measurements": {"summary": "The barriers were compared with published measurements on 249 pairs, whatever face was measured and with a pair's two barriers related by its measured gap, and were 0.45 eV off for electrons and 0.53 for holes (root mean square), with the largest misses on wide gaps. Their differences between two substrates under one metal beat predicting none, though for electrons only narrowly without the gaps of over 5 eV, but those between two metals on one substrate didn't: they were 0.44 eV off against 0.38, though 70% of those measured at 0.2 eV or more had the right sign. The works were compared with those of 62 pairs, mostly from liquid drops on ceramics or glass and then raised by 28% (the median by which the solid metals' calculated surface energies exceed their liquids' measured surface tensions), and were 0.76 J/m² too high on average, most of all on nitrides, SiC and diamond, and their differences were worse than predicting none (1.04 against 0.54 J/m²). The dipole is unchecked. Where two metals' barriers were calculated to differ by 0.65 eV or more, the measured difference was typically a third of that, so a ranking of metals is the calculation's, and may not hold in real contacts. The 25 electron barriers that were calculated at 0.6 eV or less, with 1.5 eV or more for holes, were 0.5 eV too low on average. About a fifth of the library was added after this comparison: most of its magnets, ordered alloys and semimetals, every crystal of over 24 atoms, and those with Pr, Nd or a noble gas. Eleven electron barriers with those metals, seven of them Cr's, were then 0.77 eV off, or 0.43 without Cr on BN, which was 2.2 eV too low. Three more were stopped unfinished.", "properties": {"electron barrier": {"bar": "missed, with an error in a change of substrate of 0.63 eV, against a bar of 0.40 and 1.31 for predicting no change", "least_change_taken_as_resolved": "0.65 eV"}, "hole barrier": {"bar": "missed, with an error in a change of substrate of 0.80 eV, against a bar of 0.40 and 1.71 for predicting no change", "least_change_taken_as_resolved": "0.8 eV"}}, "failed": {"a barrier's change between two metals on one substrate": "an error of 0.44 eV, against a bar of 0.40 and 0.38 for predicting no change", "work of separation": "an error in a change of 1.04 J/m², against a bar of 0.45 and 0.54 for predicting no change"}}, "known_limit": "Against measurements of liquid metals on crystals with a gap, this method's works of separation did worse than predicting no change. They are those of ideal, clean faces, and can be many times the measured ones, above all on diamond, SiC and nitrides.", "warnings": ["Nothing tests how far the two crystals would react in time, or whether this interface could be grown. Other faces, endings or oxygen contents can give very different values."], "substrate": {"formula": "HfS3", "space_group": "P2_1/m", "lattice_lengths_A": [5.096, 3.591, 8.996], "face": "(001)", "cells_in_the_ending": 1, "outer_planes_before_relaxing": "S₂, Hf at 1.6 Å, S at 2.5 Å", "on_the_relaxed_bare_face": "each element's outermost atom lies at a depth of 0.0 Å for S and 1.6 Å for Hf", "hse06_gap_eV": 1.94, "r2scan_rvv10_gap_without_spin_orbit_coupling_eV": 1.41, "spin_orbit_coupling_included": true, "bare_ionisation_energy_eV": 6.54, "bare_electron_affinity_eV": 4.6}, "film": {"formula": "Ni2Si", "space_group": "Pnma", "lattice_lengths_A": [4.913, 3.698, 6.996], "face": "(001)", "cells_in_the_ending": 1, "outer_planes_before_relaxing": "Si, Ni at 0.4 Å, Ni at 1.2 Å, Si at 1.6 Å", "on_the_relaxed_bare_face": "each element's outermost atom lies at a depth of 0.0 Å for Si and 0.3 Å for Ni", "note": "The lattice lengths are the unstrained crystal's, and the bare levels the strained film's.", "bare_work_function_eV": 4.98}, "fit": "1 cell of Ni₂Si(001) on 1 of HfS₃(001), with [010] along [010], in 18.3 Å² and 48 atoms; the film is strained by +3.7% and −2.9% in the plane and +0.3% along its normal", "values": {"electron_barrier_eV": 0.28, "hole_barrier_eV": 1.66, "work_of_separation_J_per_m2": 1.44, "shortest_distance_across_A": 2.2, "interface_dipole_eV": 0.1}, "standard_errors": {}, "definitions": {"electron_barrier_eV": "The substrate's conduction edge less the Fermi level.", "hole_barrier_eV": "The Fermi level less the substrate's valence edge.", "work_of_separation_J_per_m2": "The energy to part the interface into two relaxed slabs, with the film still strained.", "shortest_distance_across_A": "The shortest distance between an atom of the substrate and one of the film.", "interface_dipole_eV": "How far joining raises the film's levels against the substrate's, from where a common vacuum level puts them."}, "search": ["the learned potential PET-MAD, with D3's dispersion, relaxed 30 placings of 3 pairs of endings, and has a work of separation of 1.70 J/m² for this one", "HfS₃ ends, before relaxing and in one cell of its face, in S₂, Hf at 1.6 Å, S at 2.5 Å", "Ni₂Si ends, before relaxing and in one cell of its face, in Si, Ni at 0.4 Å, Ni at 1.2 Å, Si at 1.6 Å"], "other_endings": ["in the same DFT with Ni₂Si ending in Ni, Si at 0.4 Å, Ni at 1.0 Å, Ni at 1.6 Å, which ranks 0.11 J/m² behind: electron barrier 0.34 eV, hole barrier 1.60 eV, dipole −0.44 eV and work of separation 1.30 J/m², with a bare work function of 4.51 eV for Ni₂Si and Ni–S nearest across (its joined cell's furthest atom, of S, moved 0.35 Å)", "in the same DFT with Ni₂Si ending in Ni, Si at 0.6 Å, Ni at 1.0 Å, Ni at 1.9 Å, which ranks 0.27 J/m² behind: electron barrier 0.18 eV, hole barrier 1.76 eV, dipole +0.06 eV and work of separation 1.09 J/m², with a bare work function of 4.85 eV for Ni₂Si and Ni–S nearest across (its joined cell's furthest atom, of Si, moved 0.22 Å; less sure, for charge in r²SCAN's own bands)"], "bonding": "shortest distance across 2.20 Å (Si–S, the film's atom first); contacts within 1.17 times their covalent radii and 0.7 Å of both atoms' shortest: Si–S 5.5 per nm² at 2.20 Å, Ni–S 5.5 per nm² at 2.24 Å", "structure": {"cell_A": [[3.591, 0.0, 0.0], [0.0, 5.096, 0.0], [0.0, 0.0, 51.84]], "symbols": "S S Hf S S Hf S S S S Hf S S Hf S S S S Hf S S Hf S S Ni Ni Si Ni Ni Si Ni Ni Si Ni Ni Si Ni Ni Si Ni Ni Si Ni Ni Si Ni Ni Si", "substrate_atoms": 24, "positions_from_the_learned_potential_A": [[0.9, 4.94, 6.62], [0.89, 1.92, 6.63], [2.69, 0.88, 8.18], [2.69, 3.43, 9.08], [0.9, 0.87, 10.02], [0.9, 3.42, 10.92], [2.69, 2.38, 12.47], [2.69, 4.45, 12.48], [0.9, 1.02, 15.52], [0.9, 3.1, 15.54], [2.69, 2.05, 17.08], [2.69, 4.6, 17.99], [0.9, 2.05, 18.94], [0.9, 4.6, 19.84], [2.69, 3.56, 21.38], [2.69, 0.54, 21.4], [0.9, 2.2, 24.44], [0.9, 4.28, 24.46], [2.69, 3.23, 26.0], [2.7, 0.69, 26.96], [0.9, 3.23, 27.84], [0.9, 0.71, 28.81], [2.7, 4.39, 30.14], [2.7, 1.9, 30.3], [0.9, 3.41, 45.22], [0.9, 0.82, 44.67], [2.69, 2.17, 44.44], [2.69, 4.42, 43.88], [0.9, 2.73, 42.95], [0.9, 4.98, 42.62], [2.69, 1.24, 42.02], [2.69, 3.79, 41.36], [0.9, 2.44, 40.74], [0.9, 0.17, 40.37], [2.7, 1.81, 39.51], [2.7, 4.6, 39.15], [0.9, 3.3, 38.51], [0.9, 0.75, 37.87], [2.7, 2.06, 37.24], [2.7, 4.35, 36.88], [0.9, 2.7, 36.0], [0.9, 5.02, 35.68], [2.69, 1.24, 34.99], [2.7, 3.77, 34.4], [0.9, 2.54, 33.7], [0.9, 0.24, 33.43], [2.7, 1.91, 32.52], [2.69, 4.68, 32.32]], "relaxed_positions_A": [[0.9, 4.94, 6.62], [0.89, 1.92, 6.63], [2.69, 0.88, 8.18], [2.69, 3.43, 9.08], [0.9, 0.87, 10.02], [0.9, 3.42, 10.92], [2.69, 2.38, 12.47], [2.69, 4.45, 12.48], [0.9, 1.02, 15.52], [0.9, 3.1, 15.54], [2.69, 2.05, 17.08], [2.69, 4.6, 17.99], [0.9, 2.05, 18.94], [0.9, 4.6, 19.84], [2.69, 3.56, 21.38], [2.69, 0.54, 21.4], [0.9, 2.2, 24.44], [0.9, 4.28, 24.46], [2.69, 3.23, 26.0], [2.69, 0.69, 26.95], [0.9, 3.23, 27.83], [0.9, 0.72, 28.83], [2.69, 4.4, 30.13], [2.69, 1.91, 30.3], [0.9, 3.42, 45.24], [0.9, 0.83, 44.69], [2.69, 2.18, 44.46], [2.69, 4.43, 43.9], [0.9, 2.74, 42.97], [0.9, 4.99, 42.64], [2.69, 1.25, 42.04], [2.69, 3.79, 41.38], [0.9, 2.45, 40.76], [0.9, 0.18, 40.39], [2.69, 1.82, 39.53], [2.69, 4.61, 39.17], [0.9, 3.31, 38.53], [0.9, 0.76, 37.89], [2.69, 2.09, 37.27], [2.69, 4.35, 36.91], [0.9, 2.69, 36.02], [0.9, 4.97, 35.68], [2.69, 1.21, 35.07], [2.69, 3.75, 34.38], [0.9, 2.5, 33.73], [0.9, 0.24, 33.44], [2.69, 1.91, 32.54], [2.69, 4.71, 32.32]], "largest_force_eV_per_A": 0.016}, "run_times": ["structure search with the learned potential PET-MAD and D3 (48 atoms): 255 s on 16 vCPUs (AMD EPYC).", "r²SCAN+rVV10 potentials and edges of a bulk crystal in our DFT code (8 atoms): 7 s on 16 vCPUs (Intel Xeon).", "HSE06 band edges of a bulk crystal in our DFT code (8 atoms): 13 s on 16 vCPUs (Intel Xeon).", "r²SCAN+rVV10 relaxation of a slab in our DFT code, 7 runs (24 to 48 atoms): 58 to 287 s each on 16 vCPUs (Intel Xeon).", "r²SCAN+rVV10 single point of a slab in our DFT code, 7 runs (24 to 48 atoms): 31 to 361 s each on 16 vCPUs (Intel Xeon)."]}